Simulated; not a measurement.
{"formula": "V6Mo", "space_group": "C2/m", "property": "Bader charges", "method": {"name": "r²SCAN, with Bader's analysis of the density", "program": "our DFT code", "known_error": "In our tests on over 100 crystals, our DFT code's and VASP's mean charges of an element differed by 0.01 e in the median, and by about 0.3 e at most, in perchlorates, where our DFT code's match a calculation with all the electrons."}, "notes": ["Sites are numbered by element in the order of the structure's list, and are given only where an element's atoms differ by 0.05 e or more.", "A Bader charge is not an oxidation state: in a salt it's usually smaller, and in an alloy it also counts how the atoms share the space.", "Our own script averages the atoms' charges, and gives any maximum of the density on a bond between two like atoms of a non-metal or metalloid to those atoms.", "Electrons between the atoms, as in an electride, count as an atom's unless the density has a maximum there.", "The remaining notes are on the crystal's structure and ground state.", "r²SCAN can give a metal moments that are too large, or that the real one lacks, and can choose the wrong order."], "caution": "The crystal's structure or ground state is in some doubt; see the notes after the results.", "structure": {"cell": {"a": 9.125, "b": 4.202, "c": 5.02, "beta": 96.53}, "sites": [["V", "4i", 0.1441, 0, 0.58], ["V", "4i", 0.2799, 0, 0.1455], ["V", "4i", 0.4297, 0, 0.7122], ["Mo", "2a", 0, 0, 0]], "relaxed_in": "r²SCAN", "starting_structure": "a guess, made by putting other elements into another crystal's structure, and relaxing or resizing it with learned potentials"}, "values": {"mean_charges_e": {"V": 0.19, "Mo": -1.13}, "charges_of_unlike_sites_e": {"V1": 0.15, "V2": 0.21, "V3": 0.21}, "mean_basin_volumes_Å3": {"V": 12.7, "Mo": 19.3}}, "ground_state": {"method": "r²SCAN", "program": "our DFT code", "energy_above_hull_meV_per_atom": 7, "magnetic_order": "antiferromagnetic", "kind_of_order_is_decided_in_this_method": false}, "notes_on_the_results": {"notes": ["The remaining notes are on the crystal's structure and ground state.", "The magnetic order is undecided, since the lowest states are too close to rank with confidence."]}, "run_times": {"this_property": ["Our DFT code, r²SCAN single point with Bader charges (14 atoms, 480 k-points, spin-polarised): 74 s on 16 vCPUs (AMD EPYC)."]}}